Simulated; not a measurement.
{"formula": "La2NTe", "space_group": "P4/nmm", "property": "orbital make-up of the electronic states", "method": {"name": "r²SCAN+rVV10, with Löwdin's projections of the states", "program": "our DFT code", "known_error": "In our tests on 61 crystals, our DFT code and VASP agreed within 0.05 eV on a centre and 1 point on a share nine times in ten, but another choice of orbitals often changes a share by 10 to 60% of itself, and typically moves a centre by 0.1 eV, or by 0.3 for an early metal's d and 0.7 for a metal's p."}, "notes": ["Our DFT code projects the states on free atoms' orbitals, made orthogonal by Löwdin's method, and our own script averages over energy, so counts and shares are approximate.", "A shell's centre is the mean energy of the middle 80% of its filled states, over all its element's atoms, and its marks are the means around their 10% and 90% points. Its count includes its share of the bonds, so a formally empty shell has one too.", "What a shell has below the lowest energy that is counted, as in the 2s bands of N, O and F, is left out, so its count can be short.", "Energies are from the Fermi level, and states are counted down to −12 eV, or −17 for Te 5s. A shell may have gaps between its marks, so its centre is a mean and needn't be a level. Weight in a distant band can pull a mark far out, and the centre too.", "Densities of states are of both spins, and are converged to about 5%, except beside narrow peaks and in dips. Those at the Fermi level are averaged over about 0.1 eV, so beside a steep edge they take in its tail.", "The rest of the states lies in shells that aren't named, such as most elements' outer s, or in no orbital, as between the atoms. Most metals' empty p shells aren't projected on, so their neighbours' counts and shares take in part of that weight.", "The d shell of La is wide enough to take in part of the neighbours' states, so its weight in the filled states and at the Fermi level can be too high.", "The f shell of La is empty in the free atom, so its count is mixed in from other states, and its weight in the filled states and at the Fermi level depends much on the projection.", "These states are calculated without spin–orbit coupling, which would split Te 5p."], "structure": {"origin_choice": 2, "cell": {"a": 4.729, "c": 9.417}, "sites": [["La", "2a", 0.75, 0.25, 0], ["La", "2c", 0.25, 0.25, 0.3331], ["N", "2c", 0.25, 0.25, 0.0933], ["Te", "2c", 0.25, 0.25, 0.6986]], "relaxed_in": "r²SCAN+rVV10", "starting_structure": "a guess, made by putting other elements into another crystal's structure, and relaxing or resizing it with learned potentials"}, "values": {"filled_shells": {"La 5d": {"electrons_per_atom": 1.7, "centre_eV": -3.11, "lower_mark_eV": -4.7, "upper_mark_eV": -0.3}, "La 4f": {"electrons_per_atom": 0.2, "centre_eV": -2.9, "lower_mark_eV": -4.2, "upper_mark_eV": -0.6}, "N 2p": {"electrons_per_atom": 3.8, "centre_eV": -3.35, "lower_mark_eV": -4.5, "upper_mark_eV": -2.4}, "Te 5s": {"electrons_per_atom": 1.6, "centre_eV": -12.22, "lower_mark_eV": -12.5, "upper_mark_eV": -12.1}, "Te 5p": {"electrons_per_atom": 4.5, "centre_eV": -3.97, "lower_mark_eV": -4.8, "upper_mark_eV": -3.0}}, "states_at_the_fermi_level_per_eV_per_atom": 0.45, "mean_states_per_eV_per_atom_in_ranges_from_the_fermi_level": {"−1.5 to 0 eV": 0.17, "−0.3 to 0 eV": 0.41, "0 to 0.3 eV": 0.52, "0 to 1.5 eV": 0.86}, "shares_at_the_fermi_level_percent": {"La 5d": 77, "La 4f": 10, "N 2p": 3, "Te 5p": 3, "the rest": 7}, "states_at_the_fermi_level_per_eV_per_atom_of_its_element": {"La 5d": 0.7, "La 4f": 0.092, "N 2p": 0.054, "Te 5s": 0.004, "Te 5p": 0.046}}, "ground_state": {"method": "r²SCAN+rVV10", "program": "our DFT code", "energy_above_hull_meV_per_atom": 0, "magnetic_order": "none"}, "notes_on_the_results": {"notes": ["Within 1.5 eV of the Fermi level the density of states, per eV and atom and averaged over about 0.1 eV, is highest (2.03) at the upper end of that range. Unaveraged, it is under 0.002, as in a gap or a very light band, from about −1.88 to −1.38 eV."]}, "run_times": {"this_property": ["Our DFT code, r²SCAN+rVV10 single point with density of states (8 atoms, 256 k-points, 1,372-point k-mesh for the density of states): 16 s on 16 vCPUs (AMD EPYC)."]}}